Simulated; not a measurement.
{"property": "nucleation of a metal on a surface: a small cluster, flat against heaped", "metal": "Co", "atoms": 3, "substrate": "monolayer 1T-HfS₂", "series": ["Co clusters on monolayer 1T-HfS₂, by the number of atoms", "Clusters of 3 atoms on monolayer 1T-HfS₂, by the metal", "Clusters of 3 Co atoms, by the substrate"], "slab": "It's one free-standing layer. Its cell has 48 atoms.", "method": "Plane-wave PAW DFT, with a dipole correction, a 2×2 k-mesh and 0.03 eV of Gaussian smearing, from which the energies are extrapolated to none. r²SCAN+rVV10 (cutoff 510 eV) chose the structures. PBEsol (420 eV) and rev-vdW-DF2 (420 eV) relaxed those again wherever they give a value, with no wider search. Each of these has its own lattice constant. In the DFT code each final energy had a search for lower electronic states with collinear spins, which doesn't try every magnetic order. There is no spin–orbit, zero-point or thermal term, and no vibrations were calculated. The free atom is in each method's lowest state, which needn't be the real atom's.", "search": "The learned potentials PET-MAD-S v1.6.0 and PET-OMat-S v1.0.0 (with D3) and a third one relaxed 370 random, grown and altered starts, and any that split or came within 4.3 Å of its periodic image was dropped. r²SCAN+rVV10 at 450 eV on a 1×1 k-mesh shifted off Γ began to relax 17 of their low structures, and went on with 6, of which 4 had the full settings. A potential also chose some of the relaxations' steps, but every structure here ends on DFT's own forces (at most 0.06 eV/Å, or 0.08 in the other relaxed methods).", "definitions": "A cluster is heaped if an atom sits on top of others, or stands over 1.2 Å above one and clearly further from the slab, so an upright one counts. Any other is called flat, and can be tilted, puckered or even three-dimensional. Either may be a saddle. One under which a bond of the slab has parted counts apart, as reacted. Reactions, alloying and defects weren't searched for. But for their difference, the energies are of the lower of flat and heaped, and a positive binding is a gain.", "known_errors": "This method missed our own marks against measurements. In r²SCAN+rVV10, dimers' binding on metals had a median error of 47% (0.09 eV; always guessing the measured median gives 34%), too strong in 6 of 14, with the right sign in 10 of 11 changes over 0.1 eV. Lone atoms' binding, nearly all on metals, had a median error of 26% (0.53 eV; always guessing the measured median gives 15%), too strong in 21 of 26, with the right sign in 48 of 62 changes over 0.1 eV. Whether the flat cluster of six is the lower gave the observed wetting in 50 of 59 pairs, and wrongly said 'wets' in 9 and 'does not wet' in 0, while guessing that metals alone are wetted gets 50. No nitride, silica or passivated face was among these. A search of twice the effort from another seed, on 25 random pairs of this sort, ended over 0.1 eV lower for 8 of 129 structures and as much higher for 1 (by at most 1.2 eV, or 11% of that one's binding against free atoms). It found 6 forms that the first hadn't, and missed 3. With a denser mesh (and a metal one layer thicker) or a wider sheet, the binding per atom of 12 clusters of four against free atoms moved by at most 0.09 eV (2%). Heaped less flat moved by at most 0.11 eV (10% of its mean size), but for one case whose new search missed the lowest heap, by 2.0 eV.", "doubts": ["Some of these results are doubtful; see the notes after them."], "energies_eV": {"heaped less flat, for the whole cluster (positive if flat is lower)": {"r²SCAN+rVV10": 1.12, "PBEsol": 2.83, "rev-vdW-DF2": 2.06}, "binding per atom, against lone adatoms": {"r²SCAN+rVV10": -0.15, "PBEsol": -0.01, "rev-vdW-DF2": 0.01}, "binding of the last atom, against a lone adatom": {"r²SCAN+rVV10": -0.02, "PBEsol": 0.38, "rev-vdW-DF2": 0.34}, "energy per atom over the bulk metal": {"r²SCAN+rVV10": 1.5, "PBEsol": 0.97, "rev-vdW-DF2": 1.17}, "binding per atom, against free atoms": {"r²SCAN+rVV10": 3.39, "PBEsol": 4.85, "rev-vdW-DF2": 4.0}}, "agreement_on_the_sign": {"heaped less flat, for the whole cluster (positive if flat is lower)": "all 3 methods agree", "binding per atom, against lone adatoms": "too close to tell, as a value is within 0.04 eV of zero"}, "reacted_over_the_lowest_intact_in_r²SCAN+rVV10_eV": -0.38, "structures_in_r²SCAN+rVV10": {"surface_cell_ang": [[14.53, 0.0], [7.27, 12.59]], "flat": {"shape": "planar", "raised_atoms": 0, "distances_between_neighbours_ang": [2.44, 2.44], "each_atom's_nearest_in_the_slab_ang": ["S 2.12, S 2.19, S 2.21", "S 2.22, S 2.22", "S 2.12, S 2.19, S 2.21"], "heights_over_the_clean_slab's_highest_atom_but_H_ang": [0.35, 1.05, 0.35], "largest_move_of_a_slab_atom_but_H_ang": 0.2, "bader_charge_e": 0.8, "atoms'_Hirshfeld_moments_muB": [0.8, 1.9, 0.8], "moment_of_the_cell_muB": 3.0, "highest_filled_and_lowest_empty_level_on_the_mesh_from_the_vacuum_eV": [-5.01, -4.65], "binding_within_the_cluster_lifted_off_and_frozen_eV": 3.48, "binding_of_that_frozen_cluster_to_the_slab_eV": 6.69, "distance_to_its_periodic_image_ang": 11.0, "atoms_from_its_middle_ang": ["Co -0.43 1.77 -0.23", "Co -0.89 -0.52 0.47", "Co 1.32 -1.26 -0.23"], "nearest_slab_atoms_ang": ["S 1.45 0.84 -0.52", "S -0.45 3.95 -0.54", "S 3.19 -2.36 -0.54", "S -2.41 0.83 -0.45", "S -0.49 -2.50 -0.45", "Hf -0.39 -0.23 -2.13", "Hf 1.39 -3.36 -2.07", "Hf -2.21 2.88 -2.07", "Hf 1.37 2.87 -2.07", "Hf 3.17 -0.25 -2.07", "S 1.38 -1.30 -3.59", "S -0.44 1.85 -3.59"]}, "heaped": {"shape": "planar", "raised_atoms": 1, "distances_between_neighbours_ang": [2.26, 2.38, 2.41], "each_atom's_nearest_in_the_slab_ang": ["S 3.35", "S 2.16, S 2.23, S 2.27", "S 2.25, S 2.44, S 2.50"], "heights_over_the_clean_slab's_highest_atom_but_H_ang": [2.77, 0.57, 1.16], "largest_move_of_a_slab_atom_but_H_ang": 0.13, "bader_charge_e": 0.75, "atoms'_Hirshfeld_moments_muB": [2.4, 1.2, 1.9], "moment_of_the_cell_muB": 5.0, "highest_filled_and_lowest_empty_level_on_the_mesh_from_the_vacuum_eV": [-4.99, -4.51], "binding_within_the_cluster_lifted_off_and_frozen_eV": 4.35, "binding_of_that_frozen_cluster_to_the_slab_eV": 4.7, "distance_to_its_periodic_image_ang": 12.6, "atoms_from_its_middle_ang": ["Co -0.35 -0.25 1.27", "Co -0.84 -0.43 -0.93", "Co 1.19 0.67 -0.34"], "nearest_slab_atoms_ang": ["S -2.66 -1.50 -1.41", "S -0.76 1.73 -1.50", "S 2.86 1.68 -1.48", "S 1.09 -1.48 -1.48", "Hf 0.99 0.60 -3.05", "Hf -0.80 -2.48 -2.91", "Hf -2.58 0.60 -2.94"]}, "reacted": {"shape": "planar", "distances_between_neighbours_ang": [2.94, 2.95, 3.21], "each_atom's_nearest_in_the_slab_ang": ["S 2.15, S 2.16, S 2.35", "S 2.14, S 2.16, S 2.35", "S 2.25, S 2.25, S 2.49, S 2.49"], "heights_over_the_clean_slab's_highest_atom_but_H_ang": [0.12, 0.13, -0.12], "slab_bonds_parted": {"Hf–S": 2}, "largest_move_of_a_slab_atom_but_H_ang": 0.59, "bader_charge_e": 0.71, "atoms'_Hirshfeld_moments_muB": [1.1, 1.1, 1.6], "moment_of_the_cell_muB": 3.0, "highest_filled_and_lowest_empty_level_on_the_mesh_from_the_vacuum_eV": [-5.36, -4.89], "distance_to_its_periodic_image_ang": 11.3, "atoms_from_its_middle_ang": ["Co 0.09 1.80 0.08", "Co -1.51 -0.98 0.08", "Co 1.42 -0.82 -0.16"], "nearest_slab_atoms_ang": ["S -0.01 -2.49 0.31", "S 2.16 1.25 0.31", "S -1.95 1.12 -0.12", "S -3.62 -2.02 -0.02", "S -0.06 4.14 -0.02", "S 1.75 -1.01 -2.62", "S 3.56 -2.06 0.10", "Hf -0.31 0.18 -1.97", "Hf 1.77 3.11 -1.52", "Hf -1.81 -3.09 -1.52", "Hf 3.72 0.08 -1.36", "Hf 1.79 -3.26 -1.36", "Hf -1.83 3.17 -1.63", "Hf -3.66 0.00 -1.63", "S -0.03 2.29 -3.24", "S -2.00 -1.12 -3.24"]}}, "lone_adatom": {"binding_against_the_free_atom_eV": {"r²SCAN+rVV10": 3.54, "PBEsol": 4.85, "rev-vdW-DF2": 3.99}, "in_r²SCAN+rVV10": {"each_atom's_nearest_in_the_slab_ang": ["S 2.17, S 2.18, S 2.19"], "heights_over_the_clean_slab's_highest_atom_but_H_ang": [0.43], "largest_move_of_a_slab_atom_but_H_ang": 0.07, "bader_charge_e": 0.39, "atoms'_Hirshfeld_moments_muB": [1.3], "moment_of_the_cell_muB": 1.0, "highest_filled_and_lowest_empty_level_on_the_mesh_from_the_vacuum_eV": [-5.41, -4.93]}}, "free_atom's_unpaired_electrons": {"r²SCAN+rVV10": 3.0, "PBEsol": 3.0, "rev-vdW-DF2": 3.0, "HSE06+D3(BJ)": 3.0}, "bulk_metal_cohesive_energy_eV": {"r²SCAN+rVV10": 4.89, "PBEsol": 5.82, "rev-vdW-DF2": 5.17}, "fcc_Co_over_the_hcp_that_is_the_reference_eV": {"r²SCAN+rVV10": -0.04, "PBEsol": 0.02, "rev-vdW-DF2": 0.02}, "clean_slab_in_r²SCAN+rVV10": {"band_edges_from_the_vacuum_on_a_3x3_mesh_through_Gamma_eV": [-6.71, -5.08]}, "other_runs": "Those of the lone adatom, the clean slab and the other references are in this pair's record of two atoms, and each smaller cluster's in its own.", "notes_on_the_results": {"doubts": ["With 2 and 3 Co a reacted structure lies lower in r²SCAN+rVV10, so the intact ones that the energies use are only metastable."]}, "run_times": ["relaxations with a learned potential, and not DFT, 4 runs (51 atoms): 1 to 17 s each on one shared H100.", "search for a cluster's structures on the learned potential PET-MAD-S v1.6.0 (51 atoms): 183 s on 8 vCPUs (Intel Xeon).", "search for a cluster's structures on the learned potential PET-OMat-S v1.0.0 (51 atoms): 203 s on 8 vCPUs (Intel Xeon).", "r²SCAN+rVV10 points of a first look at a cluster, in the DFT code, 9 runs (51 atoms): 113 to 643 s each on 8 vCPUs (AMD EPYC, AMD EPYC 9755, Intel Xeon).", "r²SCAN+rVV10 points of a first look at a cluster (first steps chosen on PET-MAD-S v1.6.0, corrected to them), in the DFT code, 4 runs (51 atoms): 117 to 463 s each on 8 vCPUs (AMD EPYC, Intel Xeon).", "r²SCAN+rVV10 points of a first look at a cluster (first steps chosen on PET-OMat-S v1.0.0, corrected to them), in the DFT code, 4 runs (51 atoms): 118 to 344 s each on 8 vCPUs (AMD EPYC, AMD EPYC 9755).", "r²SCAN+rVV10 points that relax a cluster, in the DFT code, 4 runs (51 atoms): 183 to 2,400 s each on 8 vCPUs (AMD EPYC, AMD EPYC 9755, Intel Xeon).", "r²SCAN+rVV10 points that relax a cluster (first steps chosen on PET-OMat-S v1.0.0, corrected to them), in the DFT code (51 atoms): 544 s on 8 vCPUs (Intel Xeon).", "r²SCAN+rVV10 points that relax a cluster (first steps chosen on PET-MAD-S v1.6.0, corrected to them), in the DFT code (51 atoms): 188 s on 8 vCPUs (Intel Xeon).", "r²SCAN+rVV10 points that relax a cluster, with the search for lower states, in the DFT code, 2 runs (51 atoms): 891 to 1,030 s each on 16 vCPUs (AMD EPYC, Intel Xeon 6975P-C).", "r²SCAN+rVV10 points that relax a cluster, with the search for lower states (first steps chosen on PET-OMat-S v1.0.0, corrected to them), in the DFT code (51 atoms): 3,530 s on 16 vCPUs (Intel Xeon).", "r²SCAN+rVV10 points that relax a cluster, with the search for lower states (first steps chosen on PET-MAD-S v1.6.0, corrected to them), in the DFT code (51 atoms): 1,234 s on 16 vCPUs (AMD EPYC 9755).", "PBEsol points that relax a cluster, with the search for lower states, in the DFT code, 2 runs (51 atoms): 259 to 345 s each on 16 vCPUs (AMD EPYC).", "rev-vdW-DF2 points that relax a cluster, with the search for lower states, in the DFT code, 2 runs (51 atoms): 1,142 to 1,374 s each on 16 vCPUs (AMD EPYC 9755).", "r²SCAN+rVV10 single points of a cluster lifted off its slab, with the search for lower states, in the DFT code, 2 runs (3 atoms): 604 to 605 s each on 8 vCPUs (AMD EPYC 9755)."]}